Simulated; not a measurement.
{"material": "R-3 CaSnF₆(01-12) on C2/m As₂Te₃(100)", "family": "junctions of semiconductors and insulators", "design": {"substrate": "As2Te3", "film": "CaSnF6", "fit": 1}, "method": "One abrupt interface between two stoichiometric slabs in vacuum, at 0 K, with the film strained to the substrate. Indices are on the axes of each space group's standard setting. Each crystal was relaxed beforehand in r²SCAN+rVV10 in VASP. The learned potential PET-MAD ranked its faces and endings, and with D3 chose the arrangement, and but for magnetic metals and some other magnets set the film's thinning and inner displacements and each slab's far face, which DFT holds as they are. r²SCAN+rVV10 in our DFT code (PAW, 480 eV, dipole correction) relaxed up to 6 Å on each side of the interface, and the same atoms of each slab alone, for up to three pairs of endings. The values are those of the pair with the highest work of separation less the cost of its two cuts, which is the potential's less what the bare slabs gain in DFT. Band edges are those of the unstrained bulk crystals in HSE06, plus any spin–orbit shift from r²SCAN in VASP, lined up by the atoms' potentials in each slab's middle, and followed to the interface along any field there.", "check_against_measurements": {"summary": "The valence offsets were compared with published measurements on 103 pairs, whatever face was measured, and the conduction offsets on 40, many of them derived from measured gaps. They were 0.91 and 0.93 eV off (root mean square). Half of the valence offsets were within 0.38 eV, but 19 missed by over 1 eV, and the worst by 3.9 eV. Sorted afterwards, those with a face that is said to be made neutral by a partly filled plane, or with a warning of a field, did no better than predicting no change, and those with a gap of over 6 eV were about 1.2 eV off. The work and the dipole are unchecked. About a fifth of the library was added after this comparison: most of its magnets, ordered alloys and semimetals, every crystal of over 24 atoms, and those with Pr, Nd or a noble gas.", "properties": {"valence offset": {"bar": "missed, with a mean error in a change of 0.92 eV, against a bar of 0.35 and 1.76 for predicting no change", "least_change_taken_as_resolved": "0.95 eV"}, "conduction offset": {"bar": "missed, with a mean error in a change of 0.70 eV, against a bar of 0.35 and 1.42 for predicting no change", "least_change_taken_as_resolved": "0.95 eV"}}}, "known_limit": "Our DFT code often warns that a k-mesh, which is shifted off Γ, lacks the crystal's symmetry. For 107 bulk crystals with that warning, the HSE06 gaps were within 0.1 eV of VASP's. Its effect on the slabs is untested.", "warnings": ["Spin–orbit coupling may close or invert As₂Te₃'s gap, which these edges don't allow for, so they may be out by a few tenths of an eV.", "Nothing tests how far the two crystals would react in time, or whether this interface could be grown. Other faces, endings or oxygen contents can give very different values."], "caution": "Some of these results are doubtful; see the notes after them.", "substrate": {"formula": "As2Te3", "space_group": "C2/m", "lattice_lengths_A": [14.653, 4.022, 10.022], "face": "(100)", "cells_in_the_ending": 1, "outer_planes_before_relaxing": "Te, AsTe at 1.3 Å, AsTe at 2.6 Å", "on_the_relaxed_bare_face": "each element's outermost atom lies at a depth of 0.0 Å for Te and 1.2 Å for As", "hse06_gap_eV": 0.67, "r2scan_rvv10_gap_without_spin_orbit_coupling_eV": 0.57, "spin_orbit_coupling_included": true, "bare_ionisation_energy_eV": 4.88, "bare_electron_affinity_eV": 4.21}, "film": {"formula": "CaSnF6", "space_group": "R-3", "lattice_lengths_A": [5.176, 5.176, 15.222], "face": "(01-12)", "cells_in_the_ending": 1, "outer_planes_before_relaxing": "F, F₂ at 1.2 Å, CaSn at 1.8 Å, F₂ at 2.4 Å (the cut goes through a plane of F₂, and leaves it partly filled, with F)", "on_the_relaxed_bare_face": "each element's outermost atom lies at a depth of 0.0 Å for F, 1.7 Å for Sn and 1.8 Å for Ca", "note": "The lattice lengths are the unstrained crystal's, and the bare levels the strained film's.", "hse06_gap_eV": 7.97, "r2scan_rvv10_gap_without_spin_orbit_coupling_eV": 6.47, "spin_orbit_coupling_included": true, "bare_ionisation_energy_eV": 11.41, "bare_electron_affinity_eV": 3.44}, "fit": "4 cells of CaSnF₆(01-12) on 3 of As₂Te₃(100), with [2-1-10] along [001], in 120.9 Å² and 280 atoms; the film is strained by +2.4% and −3.2% in the plane and +0.3% along its normal", "values": {"valence_offset_eV": -6.49, "conduction_offset_eV": 0.81, "work_of_separation_J_per_m2": 0.2, "shortest_distance_across_A": 2.94, "interface_dipole_eV": 0.04, "alignment": "straddling (type I), with the lower conduction edge in As₂Te₃ and the higher valence edge in As₂Te₃"}, "standard_errors": {}, "definitions": {"valence_offset_eV": "The film's valence edge less the substrate's.", "conduction_offset_eV": "The film's conduction edge less the substrate's.", "work_of_separation_J_per_m2": "The energy to part the interface into two relaxed slabs, with the film still strained.", "shortest_distance_across_A": "The shortest distance between an atom of the substrate and one of the film.", "interface_dipole_eV": "How far joining raises the film's levels against the substrate's, from where a common vacuum level puts them."}, "search": ["the learned potential PET-MAD, with D3's dispersion, relaxed 32 placings, and has a work of separation of 0.33 J/m² for this one", "As₂Te₃ ends, before relaxing and in one cell of its face, in Te, AsTe at 1.3 Å, AsTe at 2.6 Å", "CaSnF₆ ends, before relaxing and in one cell of its face, in F, F₂ at 1.2 Å, CaSn at 1.8 Å, F₂ at 2.4 Å (the cut goes through a plane of F₂, and leaves it partly filled, with F)"], "other_endings": [], "bonding": "shortest distance across 2.94 Å (F–Te, the film's atom first); contacts within 1.17 times their covalent radii and 0.7 Å of both atoms' shortest: Ca–Te 1.7 per nm² at 3.43–3.62 Å", "structure": {"cell_A": [[0.0, 10.022, 0.0], [-12.065, 0.0, 0.0], [0.0, 0.0, 64.0]], "symbols": "Te As Te As Te Te As Te As Te Te As Te As Te Te As Te As Te Te As Te As Te Te As Te As Te Te As Te As Te Te As Te As Te Te As Te As Te Te As Te As Te Te As Te As Te Te As Te As Te Te As Te As Te Te As Te As Te Te As Te As Te Te As Te As Te Te As Te As Te Te As Te As Te Te As Te As Te Te As Te As Te Te As Te As Te Te As Te As Te Te As Te As Te Te As Te As Te F F F Ca Sn F F F F F F Ca Sn F F F F F F Ca Sn F F F F F F Ca Sn F F F F F F Ca Sn F F F F F F Ca Sn F F F F F F Ca Sn F F F F F F Ca Sn F F F F F F Ca Sn F F F F F F Ca Sn F F F F F F Ca Sn F F F F F F Ca Sn F F F F F F Ca Sn F F F F F F Ca Sn F F F F F F Ca Sn F F F F F F Ca Sn F F F F F F Ca Sn F F F F F F Ca Sn F F F F F F Ca Sn F F F F F F Ca Sn F F F", "substrate_atoms": 120, "positions_from_the_learned_potential_A": [[-6.03, 5.13, 7.52], [-8.04, 6.5, 8.72], [-4.03, 1.83, 8.94], [-6.04, 3.48, 10.06], [-6.04, 8.78, 10.37], [-4.02, 5.36, 11.09], [-8.05, 0.61, 11.4], [-6.04, 2.27, 12.52], [-6.03, 7.55, 12.69], [-8.04, 8.96, 13.9], [-4.02, 4.61, 14.89], [-6.03, 6.02, 16.1], [-6.03, 1.3, 16.28], [-4.02, 2.95, 17.38], [-4.02, 8.18, 17.65], [-6.03, 4.8, 18.44], [-6.03, 0.01, 18.71], [-4.02, 1.66, 19.82], [-4.02, 6.96, 20.0], [-6.03, 8.37, 21.2], [-6.03, 4.02, 22.2], [-8.04, 5.43, 23.4], [-4.02, 0.71, 23.58], [-6.03, 2.36, 24.69], [-6.03, 7.59, 24.96], [-4.02, 4.21, 25.74], [-8.04, 9.44, 26.01], [-6.03, 1.07, 27.12], [-6.03, 6.37, 27.3], [-8.04, 7.78, 28.51], [-4.02, 3.43, 29.5], [-6.03, 4.79, 30.74], [-6.03, 0.1, 30.87], [-4.03, 1.73, 32.05], [-4.01, 6.97, 32.43], [-6.0, 3.56, 33.06], [-6.04, 8.87, 33.34], [-4.03, 0.53, 34.48], [-4.03, 5.88, 34.84], [-6.19, 7.24, 35.8], [-2.01, 5.13, 7.52], [-4.02, 6.5, 8.72], [-0.01, 1.83, 8.94], [-2.02, 3.48, 10.06], [-2.02, 8.78, 10.37], [-0.0, 5.36, 11.09], [-4.03, 0.61, 11.4], [-2.02, 2.27, 12.52], [-2.01, 7.55, 12.69], [-4.02, 8.96, 13.9], [-0.0, 4.61, 14.89], [-2.01, 6.02, 16.1], [-2.01, 1.3, 16.28], [-0.0, 2.95, 17.38], [-0.0, 8.18, 17.65], [-2.01, 4.8, 18.44], [-2.01, 0.01, 18.71], [-0.0, 1.66, 19.82], [-0.0, 6.96, 20.0], [-2.01, 8.37, 21.2], [-2.01, 4.02, 22.2], [-4.02, 5.43, 23.4], [-0.0, 0.71, 23.58], [-2.01, 2.36, 24.69], [-2.01, 7.59, 24.96], [-0.0, 4.21, 25.74], [-4.02, 9.44, 26.01], [-2.01, 1.07, 27.12], [-2.01, 6.37, 27.3], [-4.02, 7.78, 28.51], [-0.0, 3.43, 29.5], [-2.01, 4.78, 30.74], [-2.01, 0.06, 30.88], [-12.06, 1.72, 32.04], [-0.01, 6.98, 32.37], [-2.01, 3.57, 33.07], [-2.01, 8.91, 33.34], [-12.04, 0.51, 34.47], [-12.05, 5.87, 34.76], [-1.97, 7.33, 35.91], [-10.06, 5.13, 7.52], [-0.0, 6.5, 8.72], [-8.05, 1.83, 8.94], [-10.06, 3.48, 10.06], [-10.06, 8.78, 10.37], [-8.05, 5.36, 11.09], [-0.01, 0.61, 11.4], [-10.06, 2.27, 12.52], [-10.05, 7.55, 12.69], [-12.06, 8.96, 13.9], [-8.04, 4.61, 14.89], [-10.05, 6.02, 16.1], [-10.05, 1.3, 16.28], [-8.04, 2.95, 17.38], [-8.04, 8.18, 17.65], [-10.05, 4.8, 18.44], [-10.05, 0.01, 18.71], [-8.04, 1.66, 19.82], [-8.04, 6.96, 20.0], [-10.05, 8.37, 21.2], [-10.05, 4.02, 22.2], [-12.06, 5.43, 23.4], [-8.04, 0.71, 23.58], [-10.05, 2.36, 24.69], [-10.05, 7.59, 24.96], [-8.04, 4.21, 25.74], [-12.06, 9.44, 26.01], [-10.05, 1.07, 27.12], [-10.05, 6.37, 27.3], [-12.06, 7.78, 28.51], [-8.04, 3.43, 29.5], [-10.05, 4.79, 30.74], [-10.06, 0.12, 30.86], [-8.05, 1.72, 32.02], [-8.04, 7.01, 32.24], [-10.08, 3.55, 33.05], [-10.05, 8.86, 33.35], [-8.05, 0.49, 34.47], [-8.06, 5.78, 34.57], [-9.93, 7.23, 35.78], [-1.48, 5.53, 56.48], [-9.53, 3.84, 55.37], [-0.73, 3.08, 55.28], [-10.86, 2.19, 54.66], [-7.81, 4.69, 54.78], [-8.94, 6.21, 54.16], [-0.05, 5.45, 54.12], [-8.11, 3.93, 52.97], [-11.14, 2.94, 52.61], [-1.09, 6.37, 51.45], [-10.4, 5.57, 51.42], [-8.43, 4.64, 50.84], [-11.44, 2.13, 50.84], [-0.42, 3.7, 50.26], [-9.74, 2.92, 50.23], [-11.77, 6.37, 49.05], [-8.78, 5.41, 48.76], [-10.82, 3.84, 47.58], [-8.07, 3.06, 47.55], [-0.07, 2.13, 46.97], [-9.11, 4.63, 46.97], [-10.15, 6.21, 46.38], [-1.37, 5.43, 46.35], [-9.44, 3.86, 45.18], [-0.42, 2.9, 44.88], [-8.49, 6.35, 43.71], [-11.78, 5.57, 43.68], [-9.8, 4.64, 43.09], [-0.75, 2.13, 43.09], [-7.85, 3.65, 42.42], [-11.15, 2.94, 42.4], [-1.05, 6.3, 41.32], [-10.06, 5.43, 40.9], [-0.09, 4.07, 39.67], [-9.34, 3.17, 39.6], [-1.45, 2.33, 39.49], [-10.39, 4.77, 39.07], [-11.43, 6.41, 38.62], [-8.66, 5.6, 38.52], [-10.67, 4.11, 37.27], [-7.51, 5.53, 56.48], [-3.5, 3.84, 55.37], [-6.76, 3.08, 55.28], [-4.83, 2.19, 54.66], [-1.78, 4.69, 54.78], [-2.91, 6.21, 54.16], [-6.09, 5.45, 54.12], [-2.08, 3.93, 52.97], [-5.11, 2.94, 52.61], [-7.12, 6.37, 51.45], [-4.37, 5.57, 51.42], [-2.4, 4.64, 50.84], [-5.41, 2.13, 50.84], [-6.45, 3.7, 50.26], [-3.7, 2.92, 50.23], [-5.74, 6.37, 49.05], [-2.75, 5.41, 48.76], [-4.78, 3.84, 47.58], [-2.04, 3.06, 47.55], [-6.1, 2.13, 46.97], [-3.08, 4.63, 46.97], [-4.12, 6.21, 46.38], [-7.41, 5.43, 46.35], [-3.41, 3.86, 45.18], [-6.45, 2.9, 44.88], [-2.45, 6.35, 43.71], [-5.74, 5.57, 43.68], [-3.77, 4.64, 43.09], [-6.78, 2.13, 43.09], [-1.82, 3.62, 42.35], [-5.1, 2.93, 42.42], [-7.08, 6.29, 41.32], [-4.17, 5.39, 41.0], [-6.25, 3.96, 39.62], [-3.52, 3.08, 39.72], [-7.43, 2.08, 39.34], [-4.47, 4.72, 39.16], [-5.39, 6.43, 38.79], [-2.65, 5.42, 38.73], [-4.67, 4.17, 37.32], [-1.48, 0.52, 56.48], [-9.53, 8.85, 55.37], [-0.73, 8.1, 55.28], [-10.86, 7.2, 54.66], [-7.81, 9.7, 54.78], [-8.94, 1.2, 54.16], [-0.05, 0.44, 54.12], [-8.11, 8.94, 52.97], [-11.14, 7.95, 52.61], [-1.09, 1.35, 51.45], [-10.4, 0.56, 51.42], [-8.43, 9.65, 50.84], [-11.44, 7.14, 50.84], [-0.42, 8.71, 50.26], [-9.74, 7.93, 50.23], [-11.77, 1.35, 49.05], [-8.78, 0.4, 48.76], [-10.82, 8.85, 47.58], [-8.07, 8.07, 47.55], [-0.07, 7.14, 46.97], [-9.11, 9.65, 46.97], [-10.15, 1.2, 46.38], [-1.37, 0.41, 46.35], [-9.44, 8.87, 45.18], [-0.42, 7.91, 44.88], [-8.49, 1.34, 43.71], [-11.78, 0.55, 43.68], [-9.8, 9.65, 43.09], [-0.75, 7.14, 43.09], [-7.85, 8.65, 42.39], [-11.12, 7.93, 42.43], [-1.03, 1.26, 41.33], [-10.02, 0.41, 40.91], [-0.1, 8.96, 39.82], [-9.38, 8.25, 39.38], [-1.35, 7.16, 39.34], [-10.54, 9.84, 39.1], [-11.58, 1.47, 38.79], [-8.87, 0.65, 38.37], [-11.13, 9.27, 37.34], [-7.51, 0.52, 56.48], [-3.5, 8.85, 55.37], [-6.76, 8.1, 55.28], [-4.83, 7.2, 54.66], [-1.78, 9.7, 54.78], [-2.91, 1.2, 54.16], [-6.09, 0.44, 54.12], [-2.08, 8.94, 52.97], [-5.11, 7.95, 52.61], [-7.12, 1.35, 51.45], [-4.37, 0.56, 51.42], [-2.4, 9.65, 50.84], [-5.41, 7.14, 50.84], [-6.45, 8.71, 50.26], [-3.7, 7.93, 50.23], [-5.74, 1.35, 49.05], [-2.75, 0.4, 48.76], [-4.78, 8.85, 47.58], [-2.04, 8.07, 47.55], [-6.1, 7.14, 46.97], [-3.08, 9.65, 46.97], [-4.12, 1.2, 46.38], [-7.41, 0.41, 46.35], [-3.41, 8.87, 45.18], [-6.45, 7.91, 44.88], [-2.45, 1.34, 43.71], [-5.74, 0.55, 43.68], [-3.77, 9.65, 43.09], [-6.78, 7.14, 43.09], [-1.82, 8.67, 42.44], [-5.12, 7.96, 42.4], [-7.06, 1.27, 41.32], [-4.11, 0.44, 40.92], [-6.13, 9.05, 39.55], [-3.28, 8.24, 39.61], [-7.4, 7.23, 39.4], [-4.35, 9.82, 39.08], [-5.45, 1.37, 38.54], [-2.64, 0.69, 38.54], [-4.46, 9.1, 37.27]], "relaxed_positions_A": [[-6.03, 5.13, 7.52], [-8.04, 6.5, 8.72], [-4.03, 1.83, 8.94], [-6.04, 3.48, 10.06], [-6.04, 8.78, 10.37], [-4.02, 5.36, 11.09], [-8.05, 0.61, 11.4], [-6.04, 2.27, 12.52], [-6.03, 7.55, 12.69], [-8.04, 8.96, 13.9], [-4.02, 4.61, 14.89], [-6.03, 6.02, 16.1], [-6.03, 1.3, 16.28], [-4.02, 2.95, 17.38], [-4.02, 8.18, 17.65], [-6.03, 4.8, 18.44], [-6.03, 0.01, 18.71], [-4.02, 1.66, 19.82], [-4.02, 6.96, 20.0], [-6.03, 8.37, 21.2], [-6.03, 4.02, 22.2], [-8.04, 5.43, 23.4], [-4.02, 0.71, 23.58], [-6.03, 2.36, 24.69], [-6.03, 7.59, 24.96], [-4.02, 4.21, 25.74], [-8.04, 9.44, 26.01], [-6.03, 1.07, 27.12], [-6.03, 6.37, 27.3], [-8.04, 7.78, 28.51], [-4.02, 3.43, 29.5], [-6.04, 4.83, 30.73], [-6.03, 0.14, 30.85], [-4.03, 1.77, 32.0], [-4.03, 7.0, 32.3], [-6.02, 3.58, 33.05], [-6.05, 8.88, 33.28], [-4.04, 0.49, 34.42], [-4.04, 5.79, 34.63], [-6.18, 7.18, 35.71], [-2.01, 5.13, 7.52], [-4.02, 6.5, 8.72], [-0.01, 1.83, 8.94], [-2.02, 3.48, 10.06], [-2.02, 8.78, 10.37], [-0.0, 5.36, 11.09], [-4.03, 0.61, 11.4], [-2.02, 2.27, 12.52], [-2.01, 7.55, 12.69], [-4.02, 8.96, 13.9], [0.0, 4.61, 14.89], [-2.01, 6.02, 16.1], [-2.01, 1.3, 16.28], [0.0, 2.95, 17.38], [0.0, 8.18, 17.65], [-2.01, 4.8, 18.44], [-2.01, 0.01, 18.71], [0.0, 1.66, 19.82], [0.0, 6.96, 20.0], [-2.01, 8.37, 21.2], [-2.01, 4.02, 22.2], [-4.02, 5.43, 23.4], [0.0, 0.71, 23.58], [-2.01, 2.36, 24.69], [-2.01, 7.59, 24.96], [0.0, 4.21, 25.74], [-4.02, 9.44, 26.01], [-2.01, 1.07, 27.12], [-2.01, 6.37, 27.3], [-4.02, 7.78, 28.51], [0.0, 3.43, 29.5], [-2.01, 4.81, 30.72], [-2.02, 0.12, 30.86], [-12.06, 1.75, 31.99], [-0.01, 7.01, 32.25], [-2.02, 3.6, 33.07], [-2.02, 8.91, 33.29], [-12.05, 0.48, 34.42], [-12.06, 5.8, 34.59], [-1.99, 7.23, 35.78], [-10.06, 5.13, 7.52], [-0.0, 6.5, 8.72], [-8.05, 1.83, 8.94], [-10.06, 3.48, 10.06], [-10.06, 8.78, 10.37], [-8.05, 5.36, 11.09], [-0.01, 0.61, 11.4], [-10.06, 2.27, 12.52], [-10.05, 7.55, 12.69], [-12.06, 8.96, 13.9], [-8.04, 4.61, 14.89], [-10.05, 6.02, 16.1], [-10.05, 1.3, 16.28], [-8.04, 2.95, 17.38], [-8.04, 8.18, 17.65], [-10.05, 4.8, 18.44], [-10.05, 0.01, 18.71], [-8.04, 1.66, 19.82], [-8.04, 6.96, 20.0], [-10.05, 8.37, 21.2], [-10.05, 4.02, 22.2], [-12.06, 5.43, 23.4], [-8.04, 0.71, 23.58], [-10.05, 2.36, 24.69], [-10.05, 7.59, 24.96], [-8.04, 4.21, 25.74], [-12.06, 9.44, 26.01], [-10.05, 1.07, 27.12], [-10.05, 6.37, 27.3], [-12.06, 7.78, 28.51], [-8.04, 3.43, 29.5], [-10.05, 4.83, 30.73], [-10.06, 0.14, 30.85], [-8.06, 1.75, 31.98], [-8.05, 7.02, 32.14], [-10.07, 3.57, 33.05], [-10.06, 8.85, 33.29], [-8.06, 0.47, 34.43], [-8.07, 5.76, 34.45], [-9.97, 7.17, 35.69], [-1.5, 5.59, 56.4], [-9.55, 3.89, 55.29], [-0.75, 3.14, 55.2], [-10.88, 2.25, 54.59], [-7.84, 4.75, 54.71], [-8.96, 6.27, 54.09], [-0.08, 5.51, 54.04], [-8.13, 3.99, 52.9], [-11.16, 2.99, 52.54], [-1.11, 6.42, 51.37], [-10.42, 5.63, 51.34], [-8.45, 4.69, 50.76], [-11.46, 2.19, 50.76], [-0.44, 3.76, 50.18], [-9.76, 2.98, 50.15], [-11.79, 6.42, 48.97], [-8.8, 5.47, 48.68], [-10.84, 3.9, 47.5], [-8.1, 3.12, 47.47], [-0.09, 2.19, 46.89], [-9.13, 4.69, 46.89], [-10.17, 6.27, 46.31], [-1.39, 5.48, 46.28], [-9.46, 3.92, 45.1], [-0.44, 2.96, 44.81], [-8.51, 6.41, 43.63], [-11.8, 5.62, 43.6], [-9.82, 4.69, 43.02], [-0.77, 2.19, 43.02], [-7.84, 3.75, 42.44], [-11.12, 2.95, 42.42], [-1.08, 6.44, 41.23], [-10.02, 5.45, 40.9], [-0.03, 3.98, 39.84], [-9.32, 3.13, 39.67], [-1.42, 2.37, 39.25], [-10.4, 4.69, 39.1], [-11.42, 6.33, 38.66], [-8.66, 5.46, 38.49], [-10.8, 3.91, 37.4], [-7.54, 5.59, 56.4], [-3.52, 3.89, 55.29], [-6.78, 3.14, 55.2], [-4.85, 2.25, 54.59], [-1.8, 4.75, 54.71], [-2.93, 6.27, 54.09], [-6.11, 5.51, 54.04], [-2.1, 3.99, 52.9], [-5.13, 2.99, 52.54], [-7.14, 6.42, 51.37], [-4.39, 5.63, 51.34], [-2.42, 4.69, 50.76], [-5.43, 2.19, 50.76], [-6.47, 3.76, 50.18], [-3.72, 2.98, 50.15], [-5.76, 6.42, 48.97], [-2.77, 5.47, 48.68], [-4.81, 3.9, 47.5], [-2.06, 3.12, 47.47], [-6.12, 2.19, 46.89], [-3.1, 4.69, 46.89], [-4.14, 6.27, 46.31], [-7.43, 5.48, 46.28], [-3.43, 3.92, 45.1], [-6.47, 2.96, 44.81], [-2.47, 6.41, 43.63], [-5.77, 5.62, 43.6], [-3.79, 4.69, 43.02], [-6.8, 2.19, 43.02], [-1.8, 3.76, 42.43], [-5.1, 2.97, 42.41], [-7.11, 6.44, 41.22], [-4.24, 5.4, 40.97], [-6.2, 3.9, 39.53], [-3.46, 3.06, 39.83], [-7.44, 2.05, 39.17], [-4.4, 4.67, 39.14], [-5.31, 6.36, 38.72], [-2.55, 5.36, 38.82], [-4.45, 4.01, 37.34], [-1.5, 0.58, 56.4], [-9.55, 8.91, 55.29], [-0.75, 8.15, 55.2], [-10.88, 7.26, 54.59], [-7.84, 9.76, 54.71], [-8.96, 1.25, 54.09], [-0.08, 0.5, 54.04], [-8.13, 9.0, 52.9], [-11.16, 8.01, 52.54], [-1.11, 1.41, 51.37], [-10.42, 0.62, 51.34], [-8.45, 9.71, 50.76], [-11.46, 7.2, 50.76], [-0.44, 8.77, 50.18], [-9.76, 7.99, 50.15], [-11.79, 1.41, 48.97], [-8.8, 0.45, 48.68], [-10.84, 8.91, 47.5], [-8.1, 8.13, 47.47], [-0.09, 7.2, 46.89], [-9.13, 9.7, 46.89], [-10.17, 1.26, 46.31], [-1.39, 0.47, 46.28], [-9.46, 8.93, 45.1], [-0.44, 7.97, 44.81], [-8.51, 1.4, 43.63], [-11.8, 0.61, 43.6], [-9.82, 9.71, 43.02], [-0.77, 7.2, 43.02], [-7.84, 8.77, 42.44], [-11.1, 7.95, 42.46], [-1.09, 1.42, 41.23], [-9.98, 0.4, 40.88], [-0.05, 8.91, 40.02], [-9.33, 8.2, 39.4], [-1.32, 7.25, 39.15], [-10.55, 9.74, 39.11], [-11.57, 1.38, 38.78], [-8.93, 0.58, 38.33], [-11.37, 9.0, 37.52], [-7.54, 0.58, 56.4], [-3.52, 8.91, 55.29], [-6.78, 8.15, 55.2], [-4.85, 7.26, 54.59], [-1.8, 9.76, 54.71], [-2.93, 1.25, 54.09], [-6.11, 0.5, 54.04], [-2.1, 9.0, 52.9], [-5.13, 8.01, 52.54], [-7.14, 1.41, 51.37], [-4.39, 0.62, 51.34], [-2.42, 9.71, 50.76], [-5.43, 7.2, 50.76], [-6.47, 8.77, 50.18], [-3.72, 7.99, 50.15], [-5.76, 1.41, 48.97], [-2.77, 0.45, 48.68], [-4.81, 8.91, 47.5], [-2.06, 8.13, 47.47], [-6.12, 7.2, 46.89], [-3.1, 9.7, 46.89], [-4.14, 1.26, 46.31], [-7.43, 0.47, 46.28], [-3.43, 8.93, 45.1], [-6.47, 7.97, 44.81], [-2.47, 1.4, 43.63], [-5.77, 0.61, 43.6], [-3.79, 9.71, 43.02], [-6.8, 7.2, 43.02], [-1.8, 8.78, 42.48], [-5.1, 7.98, 42.4], [-7.09, 1.39, 41.23], [-4.18, 0.43, 40.91], [-6.12, 8.97, 39.55], [-3.25, 8.23, 39.72], [-7.36, 7.15, 39.13], [-4.34, 9.76, 39.08], [-5.44, 1.3, 38.53], [-2.64, 0.63, 38.58], [-4.41, 8.96, 37.33]], "largest_force_eV_per_A": 0.05}, "notes_on_the_results": {"warnings": ["CaSnF₆'s bare levels, and so the dipole, are those of its partly filled plane, and may be far from a real surface's. So may the line-up, where the crystals hardly bond."]}, "run_times": ["structure search with the learned potential PET-MAD and D3 (280 atoms): 815 s on 16 vCPUs (AMD EPYC).", "r²SCAN+rVV10 potentials and edges of a bulk crystal in our DFT code, 2 runs (8 to 10 atoms): 6 s each on 16 vCPUs (AMD EPYC).", "HSE06 band edges of a bulk crystal in our DFT code, 2 runs (8 to 10 atoms): 7 to 19 s each on 16 vCPUs (AMD EPYC).", "r²SCAN+rVV10 relaxation of a slab in our DFT code, 3 runs (120 to 280 atoms): 189 to 3,745 s each on 16 vCPUs (AMD EPYC).", "r²SCAN+rVV10 single point of a slab in our DFT code, 3 runs (120 to 280 atoms): 58 to 840 s each on 16 vCPUs (AMD EPYC)."]}